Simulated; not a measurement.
{"material": "I-42d CuBSe₂(101) on F-43m BN(110)", "family": "junctions of semiconductors and insulators", "design": {"substrate": "BN F-43m", "film": "CuBSe2", "fit": 1}, "method": "One abrupt interface between two stoichiometric slabs in vacuum, at 0 K, with the film strained to the substrate. Indices are on the axes of each space group's standard setting. Each crystal was relaxed beforehand in r²SCAN+rVV10 in VASP. The learned potential PET-MAD ranked its faces and endings, and with D3 chose the arrangement, and but for magnetic metals and some other magnets set the film's thinning and inner displacements and each slab's far face, which DFT holds as they are. r²SCAN+rVV10 in our DFT code (PAW, 480 eV, dipole correction) relaxed up to 6 Å on each side of the interface, and the same atoms of each slab alone, for up to three pairs of endings. The values are those of the pair with the highest work of separation less the cost of its two cuts, which is the potential's less what the bare slabs gain in DFT. Band edges are those of the unstrained bulk crystals in HSE06, plus any spin–orbit shift from r²SCAN in VASP, lined up by the atoms' potentials in each slab's middle, and followed to the interface along any field there.", "check_against_measurements": {"summary": "The valence offsets were compared with published measurements on 103 pairs, whatever face was measured, and the conduction offsets on 40, many of them derived from measured gaps. They were 0.91 and 0.93 eV off (root mean square). Half of the valence offsets were within 0.38 eV, but 19 missed by over 1 eV, and the worst by 3.9 eV. Sorted afterwards, those with a face that is said to be made neutral by a partly filled plane, or with a warning of a field, did no better than predicting no change, and those with a gap of over 6 eV were about 1.2 eV off. The work and the dipole are unchecked. About a fifth of the library was added after this comparison: most of its magnets, ordered alloys and semimetals, every crystal of over 24 atoms, and those with Pr, Nd or a noble gas.", "properties": {"valence offset": {"bar": "missed, with a mean error in a change of 0.92 eV, against a bar of 0.35 and 1.76 for predicting no change", "least_change_taken_as_resolved": "0.95 eV"}, "conduction offset": {"bar": "missed, with a mean error in a change of 0.70 eV, against a bar of 0.35 and 1.42 for predicting no change", "least_change_taken_as_resolved": "0.95 eV"}}}, "known_limit": "Our DFT code often warns that a k-mesh, which is shifted off Γ, lacks the crystal's symmetry. For 107 bulk crystals with that warning, the HSE06 gaps were within 0.1 eV of VASP's. Its effect on the slabs is untested.", "warnings": ["Nothing tests how far the two crystals would react in time, or whether this interface could be grown. Other faces, endings or oxygen contents can give very different values."], "substrate": {"formula": "BN", "space_group": "F-43m", "lattice_lengths_A": [3.611, 3.611, 3.611], "face": "(110)", "cells_in_the_ending": 1, "outer_planes_before_relaxing": "BN, BN at 1.3 Å, BN at 2.6 Å", "on_the_relaxed_bare_face": "each element's outermost atom lies at a depth of 0.0 Å for N and 0.2 Å for B", "hse06_gap_eV": 5.79, "r2scan_rvv10_gap_without_spin_orbit_coupling_eV": 4.96, "spin_orbit_coupling_included": false, "bare_ionisation_energy_eV": 7.95, "bare_electron_affinity_eV": 2.16}, "film": {"formula": "CuBSe2", "space_group": "I-42d", "lattice_lengths_A": [5.273, 5.273, 9.643], "face": "(101)", "cells_in_the_ending": 1, "outer_planes_before_relaxing": "Cu, Se at 0.6 Å, Cu at 1.2 Å, Se at 1.9 Å", "on_the_relaxed_bare_face": "each element's outermost atom lies at a depth of 0.0 Å for Se, 0.2 Å for Cu and 1.9 Å for B", "note": "The lattice lengths are the unstrained crystal's, and the bare levels the strained film's.", "hse06_gap_eV": 2.34, "r2scan_rvv10_gap_without_spin_orbit_coupling_eV": 1.66, "spin_orbit_coupling_included": true, "bare_ionisation_energy_eV": 5.17, "bare_electron_affinity_eV": 2.83}, "fit": "2 cells of CuBSe₂(101) on 6 of BN(110), with [010] along [1-10], in 55.3 Å² and 196 atoms; the film is strained by −1.5% and −3.2% in the plane and +2.1% along its normal", "values": {"valence_offset_eV": 3.1, "conduction_offset_eV": -0.35, "work_of_separation_J_per_m2": 0.44, "shortest_distance_across_A": 2.03, "interface_dipole_eV": 0.33, "alignment": "straddling (type I), with the lower conduction edge in CuBSe₂ and the higher valence edge in CuBSe₂"}, "standard_errors": {}, "definitions": {"valence_offset_eV": "The film's valence edge less the substrate's.", "conduction_offset_eV": "The film's conduction edge less the substrate's.", "work_of_separation_J_per_m2": "The energy to part the interface into two relaxed slabs, with the film still strained.", "shortest_distance_across_A": "The shortest distance between an atom of the substrate and one of the film.", "interface_dipole_eV": "How far joining raises the film's levels against the substrate's, from where a common vacuum level puts them."}, "search": ["the learned potential PET-MAD, with D3's dispersion, relaxed 32 placings of 2 pairs of endings, and has a work of separation of 0.62 J/m² for this one", "BN ends, before relaxing and in one cell of its face, in BN, BN at 1.3 Å, BN at 2.6 Å", "CuBSe₂ ends, before relaxing and in one cell of its face, in Cu, Se at 0.6 Å, Cu at 1.2 Å, Se at 1.9 Å"], "other_endings": ["in the same DFT with CuBSe₂ ending in Se, B at 0.4 Å, Se at 0.9 Å, B at 1.5 Å, which ranks 0.17 J/m² behind: valence offset +2.22 eV, conduction offset −1.22 eV, dipole −0.07 eV and work of separation 0.27 J/m², with a bare ionisation energy of 5.66 eV for CuBSe₂ and Se–B nearest across (its joined cell's furthest atom, of B, moved 0.77 Å)"], "bonding": "shortest distance across 2.03 Å (Cu–N, the film's atom first); contacts within 1.17 times their covalent radii and 0.7 Å of both atoms' shortest: Cu–N 3.6 per nm² at 2.03 Å, Cu–B 1.8 per nm² at 2.52 Å", "structure": {"cell_A": [[5.106, 0.0, 0.0], [0.0, 10.832, 0.0], [0.0, 0.0, 46.08]], "symbols": "B N B N B N B N B N B N B N B N B N B N B N B N B N B N B N B N B N B N B N B N B N B N B N B N B N B N B N B N B N B N B N B N B N B N B N B N B N B N B N B N B N B N B N B N B N B N B N B N B N B N B N B N B N B N B N B N B N B N B N B N B N B N B N B N B N B N Se B Se B Se Cu Se Cu Se B Se B Se Cu Se Cu Se B Se B Se Cu Se Cu Se B Se B Se Cu Se Cu Se B Se B Se Cu Se Cu Se B Se B Se Cu Se Cu Se B Se B Se Cu Se Cu Se B Se B Se Cu Se Cu", "substrate_atoms": 132, "positions_from_the_learned_potential_A": [[5.11, 3.42, 6.92], [1.28, 2.76, 6.7], [1.28, 1.8, 7.93], [5.11, 0.92, 7.94], [0.0, 10.83, 9.27], [1.28, 2.71, 9.25], [1.28, 1.81, 10.52], [0.0, 0.9, 10.52], [0.0, 3.61, 11.8], [1.28, 2.71, 11.8], [1.28, 1.81, 13.07], [0.0, 0.9, 13.07], [0.0, 0.0, 14.35], [1.28, 2.71, 14.35], [1.28, 1.81, 15.62], [0.0, 0.9, 15.62], [0.0, 10.83, 16.87], [1.28, 2.7, 16.91], [1.27, 1.8, 18.2], [5.1, 0.93, 18.23], [0.01, 10.66, 19.24], [1.27, 2.81, 19.47], [5.11, 7.03, 6.92], [1.28, 6.38, 6.7], [1.28, 5.41, 7.93], [5.11, 4.53, 7.94], [0.0, 3.61, 9.27], [1.28, 6.32, 9.25], [1.28, 5.42, 10.52], [0.0, 4.51, 10.52], [0.0, 7.22, 11.8], [1.28, 6.32, 11.8], [1.28, 5.42, 13.07], [0.0, 4.51, 13.07], [0.0, 3.61, 14.35], [1.28, 6.32, 14.35], [1.28, 5.42, 15.62], [0.0, 4.51, 15.62], [5.1, 3.61, 16.87], [1.28, 6.33, 16.88], [1.28, 5.43, 18.18], [0.0, 4.55, 18.18], [5.09, 3.48, 19.2], [1.29, 6.35, 19.4], [5.11, 10.64, 6.92], [1.28, 9.99, 6.7], [1.28, 9.02, 7.93], [5.11, 8.14, 7.94], [0.0, 7.22, 9.27], [1.28, 9.93, 9.25], [1.28, 9.03, 10.52], [0.0, 8.12, 10.52], [0.0, 10.83, 11.8], [1.28, 9.93, 11.8], [1.28, 9.03, 13.07], [0.0, 8.12, 13.07], [0.0, 7.22, 14.35], [1.28, 9.93, 14.35], [1.28, 9.03, 15.62], [0.0, 8.12, 15.62], [0.0, 7.22, 16.87], [1.28, 9.93, 16.91], [1.28, 9.03, 18.21], [0.0, 8.15, 18.22], [0.01, 7.03, 19.25], [1.28, 10.01, 19.47], [2.55, 3.42, 6.92], [3.83, 2.76, 6.7], [3.83, 1.8, 7.93], [2.55, 0.92, 7.94], [2.55, 10.83, 9.27], [3.83, 2.71, 9.25], [3.83, 1.81, 10.52], [2.55, 0.9, 10.52], [2.55, 3.61, 11.8], [3.83, 2.71, 11.8], [3.83, 1.81, 13.07], [2.55, 0.9, 13.07], [2.55, 0.0, 14.35], [3.83, 2.71, 14.35], [3.83, 1.81, 15.62], [2.55, 0.9, 15.62], [2.55, 10.83, 16.87], [3.83, 2.7, 16.89], [3.83, 1.82, 18.2], [2.56, 0.93, 18.23], [2.54, 10.67, 19.25], [3.83, 2.81, 19.41], [2.55, 7.03, 6.92], [3.83, 6.38, 6.7], [3.83, 5.41, 7.93], [2.55, 4.53, 7.94], [2.55, 3.61, 9.27], [3.83, 6.32, 9.25], [3.83, 5.42, 10.52], [2.55, 4.51, 10.52], [2.55, 7.22, 11.8], [3.83, 6.32, 11.8], [3.83, 5.42, 13.07], [2.55, 4.51, 13.07], [2.55, 3.61, 14.35], [3.83, 6.32, 14.35], [3.83, 5.42, 15.62], [2.55, 4.51, 15.62], [2.56, 3.61, 16.86], [3.83, 6.33, 16.89], [3.83, 5.43, 18.18], [2.55, 4.55, 18.18], [2.56, 3.47, 19.2], [3.83, 6.36, 19.43], [2.55, 10.64, 6.92], [3.83, 9.99, 6.7], [3.83, 9.02, 7.93], [2.55, 8.14, 7.94], [2.55, 7.22, 9.27], [3.83, 9.93, 9.25], [3.83, 9.03, 10.52], [2.55, 8.12, 10.52], [2.55, 10.83, 11.8], [3.83, 9.93, 11.8], [3.83, 9.03, 13.07], [2.55, 8.12, 13.07], [2.55, 7.22, 14.35], [3.83, 9.93, 14.35], [3.83, 9.03, 15.62], [2.55, 8.12, 15.62], [2.55, 7.22, 16.87], [3.83, 9.93, 16.91], [3.83, 9.01, 18.2], [2.56, 8.15, 18.21], [2.56, 7.02, 19.22], [3.83, 9.99, 19.52], [5.0, 0.43, 39.38], [4.04, 1.91, 38.5], [4.86, 3.7, 38.67], [1.21, 10.69, 37.92], [2.41, 1.54, 37.49], [1.1, 3.34, 36.74], [2.72, 4.93, 36.14], [3.76, 1.22, 35.58], [5.03, 3.0, 34.73], [3.75, 4.57, 34.38], [2.27, 0.82, 33.79], [1.2, 2.48, 33.19], [2.48, 4.04, 32.84], [3.72, 0.38, 31.99], [0.16, 2.06, 31.43], [3.73, 3.75, 30.86], [2.48, 0.09, 30.01], [1.2, 1.66, 29.66], [2.27, 3.31, 29.07], [1.2, 4.97, 28.47], [5.03, 1.12, 28.12], [3.72, 2.88, 27.27], [0.14, 4.58, 26.67], [1.24, 0.9, 26.19], [2.49, 2.67, 25.29], [1.19, 4.2, 24.87], [4.81, 0.46, 24.48], [3.72, 2.06, 23.76], [5.05, 3.6, 23.27], [1.34, 0.28, 22.89], [3.08, 1.45, 21.96], [1.13, 2.62, 21.46], [2.45, 5.85, 39.38], [1.49, 7.33, 38.5], [2.31, 9.12, 38.67], [3.76, 5.27, 37.92], [4.96, 6.95, 37.49], [3.65, 8.75, 36.74], [0.17, 10.34, 36.14], [1.21, 6.64, 35.58], [2.48, 8.42, 34.73], [1.2, 9.98, 34.38], [4.82, 6.23, 33.79], [3.75, 7.89, 33.19], [5.03, 9.46, 32.84], [1.17, 5.8, 31.99], [2.71, 7.48, 31.43], [1.17, 9.16, 30.86], [5.03, 5.5, 30.01], [3.75, 7.07, 29.66], [4.82, 8.73, 29.07], [3.75, 10.39, 28.47], [2.48, 6.54, 28.12], [1.17, 8.29, 27.27], [2.69, 9.99, 26.72], [3.68, 6.25, 26.09], [5.01, 8.07, 25.35], [3.74, 9.61, 24.95], [2.2, 5.89, 24.28], [1.11, 7.63, 23.75], [2.49, 9.12, 23.38], [3.97, 5.61, 22.84], [0.17, 7.31, 22.03], [3.91, 9.08, 21.29]], "relaxed_positions_A": [[5.11, 3.42, 6.92], [1.28, 2.76, 6.7], [1.28, 1.8, 7.93], [5.11, 0.92, 7.94], [0.0, 10.83, 9.27], [1.28, 2.71, 9.25], [1.28, 1.81, 10.52], [0.0, 0.9, 10.52], [0.0, 3.61, 11.8], [1.28, 2.71, 11.8], [1.28, 1.81, 13.07], [0.0, 0.9, 13.07], [0.0, 0.0, 14.35], [1.28, 2.71, 14.35], [1.28, 1.81, 15.62], [0.0, 0.9, 15.62], [0.0, 10.82, 16.89], [1.27, 2.7, 16.9], [1.26, 1.8, 18.22], [5.1, 0.92, 18.21], [0.01, 10.67, 19.25], [1.26, 2.81, 19.43], [5.11, 7.03, 6.92], [1.28, 6.38, 6.7], [1.28, 5.41, 7.93], [5.11, 4.53, 7.94], [0.0, 3.61, 9.27], [1.28, 6.32, 9.25], [1.28, 5.42, 10.52], [0.0, 4.51, 10.52], [0.0, 7.22, 11.8], [1.28, 6.32, 11.8], [1.28, 5.42, 13.07], [0.0, 4.51, 13.07], [0.0, 3.61, 14.35], [1.28, 6.32, 14.35], [1.28, 5.42, 15.62], [0.0, 4.51, 15.62], [5.1, 3.61, 16.88], [1.27, 6.32, 16.88], [1.28, 5.42, 18.19], [0.0, 4.54, 18.16], [5.09, 3.49, 19.22], [1.31, 6.3, 19.41], [5.11, 10.64, 6.92], [1.28, 9.99, 6.7], [1.28, 9.02, 7.93], [5.11, 8.14, 7.94], [0.0, 7.22, 9.27], [1.28, 9.93, 9.25], [1.28, 9.03, 10.52], [0.0, 8.12, 10.52], [0.0, 10.83, 11.8], [1.28, 9.93, 11.8], [1.28, 9.03, 13.07], [0.0, 8.12, 13.07], [0.0, 7.22, 14.35], [1.28, 9.93, 14.35], [1.28, 9.03, 15.62], [0.0, 8.12, 15.62], [0.0, 7.22, 16.91], [1.28, 9.92, 16.91], [1.28, 9.0, 18.25], [0.01, 8.13, 18.25], [0.03, 7.02, 19.38], [1.27, 10.01, 19.46], [2.55, 3.42, 6.92], [3.83, 2.76, 6.7], [3.83, 1.8, 7.93], [2.55, 0.92, 7.94], [2.55, 10.83, 9.27], [3.83, 2.71, 9.25], [3.83, 1.81, 10.52], [2.55, 0.9, 10.52], [2.55, 3.61, 11.8], [3.83, 2.71, 11.8], [3.83, 1.81, 13.07], [2.55, 0.9, 13.07], [2.55, 0.0, 14.35], [3.83, 2.71, 14.35], [3.83, 1.81, 15.62], [2.55, 0.9, 15.62], [2.55, 10.82, 16.89], [3.83, 2.7, 16.89], [3.82, 1.81, 18.22], [2.54, 0.93, 18.21], [2.54, 10.68, 19.26], [3.82, 2.8, 19.39], [2.55, 7.03, 6.92], [3.83, 6.38, 6.7], [3.83, 5.41, 7.93], [2.55, 4.53, 7.94], [2.55, 3.61, 9.27], [3.83, 6.32, 9.25], [3.83, 5.42, 10.52], [2.55, 4.51, 10.52], [2.55, 7.22, 11.8], [3.83, 6.32, 11.8], [3.83, 5.42, 13.07], [2.55, 4.51, 13.07], [2.55, 3.61, 14.35], [3.83, 6.32, 14.35], [3.83, 5.42, 15.62], [2.55, 4.51, 15.62], [2.56, 3.6, 16.88], [3.83, 6.32, 16.89], [3.83, 5.42, 18.2], [2.55, 4.53, 18.16], [2.56, 3.47, 19.2], [3.84, 6.32, 19.43], [2.55, 10.64, 6.92], [3.83, 9.99, 6.7], [3.83, 9.02, 7.93], [2.55, 8.14, 7.94], [2.55, 7.22, 9.27], [3.83, 9.93, 9.25], [3.83, 9.03, 10.52], [2.55, 8.12, 10.52], [2.55, 10.83, 11.8], [3.83, 9.93, 11.8], [3.83, 9.03, 13.07], [2.55, 8.12, 13.07], [2.55, 7.22, 14.35], [3.83, 9.93, 14.35], [3.83, 9.03, 15.62], [2.55, 8.12, 15.62], [2.55, 7.21, 16.88], [3.83, 9.93, 16.91], [3.84, 8.99, 18.24], [2.56, 8.13, 18.23], [2.57, 6.98, 19.25], [3.82, 10.0, 19.48], [4.76, 0.49, 39.26], [3.8, 1.96, 38.38], [4.61, 3.75, 38.54], [0.97, 10.74, 37.8], [2.17, 1.59, 37.37], [0.85, 3.39, 36.62], [2.48, 4.98, 36.02], [3.51, 1.27, 35.46], [4.78, 3.05, 34.61], [3.51, 4.62, 34.25], [2.03, 0.87, 33.67], [0.95, 2.53, 33.07], [2.24, 4.1, 32.72], [3.48, 0.43, 31.86], [-0.09, 2.12, 31.3], [3.48, 3.8, 30.74], [2.23, 0.14, 29.89], [0.95, 1.71, 29.54], [2.03, 3.36, 28.94], [0.95, 5.02, 28.35], [4.79, 1.17, 27.99], [3.48, 2.93, 27.14], [-0.1, 4.63, 26.54], [1.0, 0.93, 26.08], [2.23, 2.71, 25.18], [0.95, 4.24, 24.75], [4.57, 0.48, 24.37], [3.47, 2.07, 23.68], [4.79, 3.64, 23.18], [1.0, 0.26, 22.7], [2.8, 1.47, 21.89], [0.93, 2.73, 21.42], [2.21, 5.9, 39.26], [1.24, 7.38, 38.38], [2.06, 9.17, 38.54], [3.52, 5.33, 37.8], [4.72, 7.01, 37.37], [3.41, 8.8, 36.62], [-0.08, 10.39, 36.02], [0.96, 6.69, 35.46], [2.23, 8.47, 34.61], [0.95, 10.03, 34.25], [4.58, 6.29, 33.67], [3.51, 7.95, 33.07], [4.79, 9.51, 32.72], [0.92, 5.85, 31.86], [2.47, 7.53, 31.3], [0.93, 9.21, 30.74], [4.79, 5.56, 29.89], [3.51, 7.12, 29.54], [4.58, 8.78, 28.94], [3.51, 10.44, 28.35], [2.24, 6.59, 27.99], [0.92, 8.34, 27.14], [2.45, 10.03, 26.62], [3.42, 6.29, 25.96], [4.77, 8.07, 25.21], [3.49, 9.63, 24.87], [1.97, 5.91, 24.12], [0.89, 7.63, 23.61], [2.22, 9.16, 23.31], [3.71, 5.64, 22.61], [-0.13, 7.44, 21.86], [3.67, 9.35, 21.4]], "largest_force_eV_per_A": 0.124}, "run_times": ["structure search with the learned potential PET-MAD and D3 (196 atoms): 729 s on 16 vCPUs (AMD EPYC).", "r²SCAN+rVV10 potentials and edges of a bulk crystal in our DFT code, 2 runs (2 to 8 atoms): 5 to 9 s each on 16 vCPUs (AMD EPYC).", "HSE06 band edges of a bulk crystal in our DFT code, 2 runs (2 to 8 atoms): 6 to 15 s each on 16 vCPUs (AMD EPYC).", "r²SCAN+rVV10 relaxation of a slab in our DFT code, 6 runs (64 to 196 atoms): 61 to 2,074 s each on 16 vCPUs (AMD EPYC, Intel Xeon).", "r²SCAN+rVV10 single point of a slab in our DFT code, 5 runs (64 to 196 atoms): 47 to 243 s each on 16 vCPUs (Intel Xeon)."]}